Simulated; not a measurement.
{"material": "Pmn2₁ WTe₂(001) on Pnma Ca₂Si(100)", "family": "metals on semiconductors and insulators", "design": {"substrate": "Ca2Si", "film": "WTe2", "fit": 1}, "method": "One abrupt interface between two stoichiometric slabs in vacuum, at 0 K, with the film strained to the substrate. Indices are on the axes of each space group's standard setting. Each crystal was relaxed beforehand in r²SCAN+rVV10 in VASP. The learned potential PET-MAD ranked its faces and endings, and with D3 chose the arrangement, and but for magnetic metals and some other magnets set the film's thinning and inner displacements and each slab's far face, which DFT holds as they are. r²SCAN+rVV10 in our DFT code (PAW, 480 eV, dipole correction) relaxed up to 6 Å on each side of the interface, and the same atoms of each slab alone, for up to three pairs of endings. The values are those of the pair with the highest work of separation less the cost of its two cuts, which is the potential's less what the bare slabs gain in DFT. Band edges are those of the unstrained bulk crystals in HSE06, plus any spin–orbit shift from r²SCAN in VASP, lined up by the atoms' potentials in each slab's middle, and followed to the interface along any field there.", "check_against_measurements": {"summary": "The barriers were compared with published measurements on 249 pairs, whatever face was measured and with a pair's two barriers related by its measured gap, and were 0.45 eV off for electrons and 0.53 for holes (root mean square), with the largest misses on wide gaps. Their differences between two substrates under one metal beat predicting none, though for electrons only narrowly without the gaps of over 5 eV, but those between two metals on one substrate didn't: they were 0.44 eV off against 0.38, though 70% of those measured at 0.2 eV or more had the right sign. The works were compared with those of 62 pairs, mostly from liquid drops on ceramics or glass and then raised by 28% (the median by which the solid metals' calculated surface energies exceed their liquids' measured surface tensions), and were 0.76 J/m² too high on average, most of all on nitrides, SiC and diamond, and their differences were worse than predicting none (1.04 against 0.54 J/m²). The dipole is unchecked. Where two metals' barriers were calculated to differ by 0.65 eV or more, the measured difference was typically a third of that, so a ranking of metals is the calculation's, and may not hold in real contacts. The 25 electron barriers that were calculated at 0.6 eV or less, with 1.5 eV or more for holes, were 0.5 eV too low on average. About a fifth of the library was added after this comparison: most of its magnets, ordered alloys and semimetals, every crystal of over 24 atoms, and those with Pr, Nd or a noble gas. Eleven electron barriers with those metals, seven of them Cr's, were then 0.77 eV off, or 0.43 without Cr on BN, which was 2.2 eV too low. Three more were stopped unfinished.", "properties": {"electron barrier": {"bar": "missed, with an error in a change of substrate of 0.63 eV, against a bar of 0.40 and 1.31 for predicting no change", "least_change_taken_as_resolved": "0.65 eV"}, "hole barrier": {"bar": "missed, with an error in a change of substrate of 0.80 eV, against a bar of 0.40 and 1.71 for predicting no change", "least_change_taken_as_resolved": "0.8 eV"}}, "failed": {"a barrier's change between two metals on one substrate": "an error of 0.44 eV, against a bar of 0.40 and 0.38 for predicting no change", "work of separation": "an error in a change of 1.04 J/m², against a bar of 0.45 and 0.54 for predicting no change"}}, "known_limit": "An outer plane is only partly filled on Ca₂Si(100) (which keeps Ca of a plane of Ca₂). Such a face's bare levels may be far from a real surface's, and so may the line-up where the crystals hardly bond. Against measurements of liquid metals on crystals with a gap, this method's works of separation did worse than predicting no change. They are those of ideal, clean faces, and can be many times the measured ones, above all on diamond, SiC and nitrides.", "warnings": ["Nothing tests whether the two crystals would react, or whether this interface could be grown. Other faces, endings or oxygen contents can give very different values."], "caution": "Some of these results are doubtful; see the notes after them.", "substrate": {"formula": "Ca2Si", "space_group": "Pnma", "lattice_lengths_A": [7.59, 4.809, 8.998], "face": "(100)", "cells_in_the_ending": 1, "outer_planes_before_relaxing": "Ca, Ca at 1.0 Å, Si₂ at 1.8 Å, Ca at 2.5 Å", "hse06_gap_eV": 0.68, "r2scan_rvv10_gap_without_spin_orbit_coupling_eV": 0.5, "spin_orbit_coupling_included": false, "bare_ionisation_energy_eV": 2.45, "bare_electron_affinity_eV": 1.78}, "film": {"formula": "WTe2", "space_group": "Pmn2_1", "lattice_lengths_A": [3.497, 6.279, 14.387], "face": "(001)", "cells_in_the_ending": 1, "outer_planes_before_relaxing": "Te, Te at 0.6 Å, W₂ at 2.1 Å", "note": "The lattice lengths are the unstrained crystal's, and the bare levels the strained film's.", "bare_work_function_eV": 4.48}, "fit": "6 cells of WTe₂(001) on 3 of Ca₂Si(100), with [100] along [011], in 129.8 Å² and 180 atoms; the film is strained by +1.3% and −2.7% in the plane and +1.6% along its normal", "values": {"electron_barrier_eV": 0.82, "hole_barrier_eV": -0.14, "work_of_separation_J_per_m2": 0.7, "shortest_distance_across_A": 3.04, "interface_dipole_eV": 1.89}, "standard_errors": {"electron_barrier_eV": 0.2, "hole_barrier_eV": 0.2, "interface_dipole_eV": 0.2}, "definitions": {"electron_barrier_eV": "The substrate's conduction edge less the Fermi level.", "hole_barrier_eV": "The Fermi level less the substrate's valence edge.", "work_of_separation_J_per_m2": "The energy to part the interface into two relaxed slabs, with the film still strained.", "shortest_distance_across_A": "The shortest distance between an atom of the substrate and one of the film.", "interface_dipole_eV": "How far joining raises the film's levels against the substrate's, from where a common vacuum level puts them.", "standard_errors": "Rough allowances for tied endings, a field in a slab, charge in r²SCAN's bands or a semimetal's gap on the k-mesh. They aren't statistical, and leave out the method's own error."}, "search": ["the learned potential PET-MAD, with D3's dispersion, relaxed 32 placings, and has a work of separation of 0.93 J/m² for this one", "Ca₂Si ends, before relaxing and in one cell of its face, in Ca, Ca at 1.0 Å, Si₂ at 1.8 Å, Ca at 2.5 Å", "WTe₂ ends, before relaxing and in one cell of its face, in Te, Te at 0.6 Å, W₂ at 2.1 Å"], "other_endings": [], "bonding": "shortest distance across 3.04 Å (Te–Ca, the film's atom first); contacts within 1.17 times their covalent radii and 0.7 Å of both atoms' shortest: Te–Ca 10.8 per nm² at 3.04–3.52 Å", "structure": {"cell_A": [[4.809, 8.998, 0.0], [-9.618, 8.998, 0.0], [0.0, 0.0, 50.4]], "symbols": "Ca Ca Si Si Ca Ca Ca Ca Si Si Ca Ca Ca Ca Si Si Ca Ca Ca Ca Si Si Ca Ca Ca Ca Si Si Ca Ca Ca Ca Si Si Ca Ca Ca Ca Si Si Ca Ca Ca Ca Si Si Ca Ca Ca Ca Si Si Ca Ca Ca Ca Si Si Ca Ca Ca Ca Si Si Ca Ca Ca Ca Si Si Ca Ca Ca Ca Si Si Ca Ca Ca Ca Si Si Ca Ca Ca Ca Si Si Ca Ca Ca Ca Si Si Ca Ca Ca Ca Si Si Ca Ca Ca Ca Si Si Ca Ca Te Te W W Te Te Te Te W W Te Te Te Te W W Te Te Te Te W W Te Te Te Te W W Te Te Te Te W W Te Te Te Te W W Te Te Te Te W W Te Te Te Te W W Te Te Te Te W W Te Te Te Te W W Te Te Te Te W W Te Te", "substrate_atoms": 108, "positions_from_the_learned_potential_A": [[-3.61, 16.29, 7.41], [-3.61, 12.65, 7.89], [-1.2, 14.55, 8.53], [-3.61, 9.95, 8.95], [-6.01, 8.47, 9.58], [-1.2, 11.89, 10.47], [-3.6, 15.11, 10.83], [-3.61, 9.68, 11.91], [-6.01, 8.06, 12.57], [-3.61, 12.56, 12.62], [-1.2, 14.17, 13.32], [-1.2, 10.6, 14.34], [-3.61, 16.39, 14.64], [-3.61, 12.82, 15.66], [-1.2, 14.43, 16.36], [-3.61, 9.93, 16.41], [-6.01, 8.32, 17.11], [-1.2, 11.89, 18.14], [-3.61, 15.1, 18.43], [-3.61, 9.67, 19.46], [-6.01, 8.06, 20.16], [-3.61, 12.56, 20.21], [-1.2, 14.17, 20.91], [-1.2, 10.6, 21.93], [-3.61, 16.39, 22.23], [-3.61, 12.82, 23.25], [-1.2, 14.43, 23.95], [-3.6, 9.93, 23.91], [-6.0, 8.33, 24.63], [-1.24, 11.93, 25.8], [-3.65, 15.12, 26.13], [-3.64, 9.58, 27.08], [-6.05, 8.06, 27.54], [-3.62, 12.52, 27.8], [-1.21, 14.31, 28.68], [-1.07, 10.63, 29.35], [1.2, 7.29, 7.41], [1.2, 3.65, 7.89], [-6.01, 14.55, 8.53], [-8.42, 9.95, 8.95], [3.61, 8.47, 9.58], [-6.01, 11.89, 10.47], [1.21, 6.11, 10.83], [-8.42, 9.68, 11.91], [3.61, 8.06, 12.57], [1.2, 3.56, 12.62], [-6.01, 14.17, 13.32], [-6.01, 10.6, 14.34], [1.2, 7.39, 14.64], [1.2, 3.82, 15.66], [-6.01, 14.43, 16.36], [-8.42, 9.93, 16.41], [3.61, 8.32, 17.11], [-6.01, 11.89, 18.14], [1.2, 6.11, 18.43], [-8.42, 9.67, 19.46], [3.61, 8.06, 20.16], [1.2, 3.56, 20.21], [-6.01, 14.17, 20.91], [-6.01, 10.6, 21.93], [1.2, 7.39, 22.23], [1.2, 3.82, 23.25], [-6.01, 14.43, 23.95], [-8.42, 9.92, 23.83], [3.6, 8.34, 24.61], [-5.98, 12.03, 25.88], [1.25, 6.11, 26.25], [-8.41, 9.58, 26.87], [3.62, 8.05, 27.53], [1.22, 3.49, 27.83], [-5.81, 14.47, 29.12], [-6.25, 10.71, 29.41], [-3.61, 7.29, 7.41], [-3.61, 3.65, 7.89], [-1.2, 5.55, 8.53], [1.2, 9.95, 8.95], [-1.2, 8.47, 9.58], [-1.2, 2.9, 10.47], [-3.6, 6.11, 10.83], [1.2, 9.68, 11.91], [-1.2, 8.06, 12.57], [-3.61, 3.56, 12.62], [-1.2, 5.18, 13.32], [-1.2, 1.61, 14.34], [-3.61, 7.39, 14.64], [-3.61, 3.82, 15.66], [-1.2, 5.44, 16.36], [1.2, 9.93, 16.41], [-1.2, 8.32, 17.11], [-1.2, 2.89, 18.14], [-3.61, 6.11, 18.43], [1.2, 9.67, 19.46], [-1.2, 8.06, 20.16], [-3.61, 3.56, 20.21], [-1.2, 5.18, 20.91], [-1.2, 1.61, 21.93], [-3.61, 7.39, 22.23], [-3.61, 3.82, 23.25], [-1.2, 5.44, 23.95], [1.19, 9.93, 23.85], [-1.2, 8.32, 24.64], [-1.18, 3.06, 25.81], [-3.58, 6.12, 26.13], [1.22, 9.6, 26.89], [-1.18, 8.09, 27.57], [-3.59, 3.51, 27.81], [-1.31, 5.55, 29.06], [-1.13, 1.84, 29.05], [-3.51, 5.43, 42.99], [-1.52, 2.44, 42.39], [-3.72, 3.61, 41.0], [-4.93, 6.18, 40.8], [-1.52, 4.35, 39.43], [-0.33, 13.36, 38.81], [-1.66, 2.56, 35.79], [-3.71, 5.57, 35.15], [-1.53, 4.36, 33.76], [-0.21, 1.88, 33.6], [-3.7, 3.61, 32.19], [-0.14, 3.62, 31.56], [-7.52, 11.43, 42.99], [-5.53, 8.44, 42.39], [-7.73, 9.61, 41.0], [0.68, 3.18, 40.8], [-5.53, 10.35, 39.43], [0.47, 1.36, 38.81], [-5.78, 8.56, 35.59], [-7.63, 11.54, 35.12], [-5.44, 10.42, 33.64], [-4.29, 7.79, 33.48], [-7.7, 9.62, 32.15], [-3.99, 9.57, 31.47], [-1.91, 8.43, 42.99], [0.08, 5.44, 42.39], [-2.12, 6.61, 41.0], [-3.33, 9.18, 40.8], [0.08, 7.35, 39.43], [-3.54, 7.36, 38.81], [-0.07, 5.5, 35.71], [-2.12, 8.49, 35.11], [0.04, 7.25, 33.7], [1.34, 4.76, 33.5], [-2.13, 6.57, 32.12], [1.45, 6.58, 31.48], [-5.92, 14.43, 42.99], [-3.92, 11.44, 42.39], [-6.13, 12.61, 41.0], [2.29, 6.18, 40.8], [-3.93, 13.35, 39.43], [2.07, 4.36, 38.81], [-4.09, 11.52, 35.68], [-6.11, 14.47, 35.13], [-3.91, 13.34, 33.7], [-2.66, 10.75, 33.53], [-6.1, 12.63, 32.08], [-2.41, 12.61, 31.58], [-0.31, 11.43, 42.99], [1.69, 8.44, 42.39], [-0.52, 9.61, 41.0], [-1.72, 12.18, 40.8], [1.68, 10.35, 39.43], [-1.93, 10.36, 38.81], [1.44, 8.53, 35.66], [-0.48, 11.56, 35.16], [1.76, 10.46, 33.8], [2.83, 7.6, 33.55], [-0.43, 9.58, 32.27], [3.15, 9.53, 31.74], [-4.31, 17.43, 42.99], [-2.32, 14.43, 42.39], [-4.52, 15.61, 41.0], [3.89, 9.18, 40.8], [-7.13, 7.35, 39.43], [3.68, 7.36, 38.81], [-2.56, 14.55, 35.7], [-4.57, 17.5, 35.05], [-7.19, 7.29, 33.66], [-1.06, 13.8, 33.57], [-4.56, 15.55, 32.11], [-5.7, 6.6, 31.56]], "relaxed_positions_A": [[-3.61, 16.29, 7.41], [-3.61, 12.65, 7.89], [-1.2, 14.55, 8.53], [-3.61, 9.95, 8.95], [-6.01, 8.47, 9.58], [-1.2, 11.89, 10.47], [-3.6, 15.11, 10.83], [-3.61, 9.68, 11.91], [-6.01, 8.06, 12.57], [-3.61, 12.56, 12.62], [-1.2, 14.17, 13.32], [-1.2, 10.6, 14.34], [-3.61, 16.39, 14.64], [-3.61, 12.82, 15.66], [-1.2, 14.43, 16.36], [-3.61, 9.93, 16.41], [-6.01, 8.32, 17.11], [-1.2, 11.89, 18.14], [-3.61, 15.1, 18.43], [-3.61, 9.67, 19.46], [-6.01, 8.06, 20.16], [-3.61, 12.56, 20.21], [-1.2, 14.17, 20.91], [-1.2, 10.6, 21.93], [-3.61, 16.39, 22.23], [-3.61, 12.82, 23.25], [-1.2, 14.43, 23.95], [-3.6, 9.95, 23.95], [-6.01, 8.32, 24.63], [-1.24, 11.89, 25.77], [-3.66, 15.08, 26.13], [-3.64, 9.54, 27.1], [-6.06, 8.01, 27.58], [-3.62, 12.47, 27.84], [-1.21, 14.25, 28.69], [-1.07, 10.59, 29.33], [1.2, 7.29, 7.41], [1.2, 3.65, 7.89], [-6.01, 14.55, 8.53], [-8.42, 9.95, 8.95], [3.61, 8.47, 9.58], [-6.01, 11.89, 10.47], [1.21, 6.11, 10.83], [-8.42, 9.68, 11.91], [3.61, 8.06, 12.57], [1.2, 3.56, 12.62], [-6.01, 14.17, 13.32], [-6.01, 10.6, 14.34], [1.2, 7.39, 14.64], [1.2, 3.82, 15.66], [-6.01, 14.43, 16.36], [-8.42, 9.93, 16.41], [3.61, 8.32, 17.11], [-6.01, 11.89, 18.14], [1.2, 6.11, 18.43], [-8.42, 9.67, 19.46], [3.61, 8.06, 20.16], [1.2, 3.56, 20.21], [-6.01, 14.17, 20.91], [-6.01, 10.6, 21.93], [1.2, 7.39, 22.23], [1.2, 3.82, 23.25], [-6.01, 14.43, 23.95], [-8.41, 9.94, 23.88], [3.6, 8.32, 24.6], [-6.0, 11.98, 25.85], [1.23, 6.06, 26.26], [-8.42, 9.58, 26.9], [3.61, 8.0, 27.55], [1.22, 3.46, 27.87], [-5.83, 14.39, 29.11], [-6.23, 10.67, 29.44], [-3.61, 7.29, 7.41], [-3.61, 3.65, 7.89], [-1.2, 5.55, 8.53], [1.2, 9.95, 8.95], [-1.2, 8.47, 9.58], [-1.2, 2.9, 10.47], [-3.6, 6.11, 10.83], [1.2, 9.68, 11.91], [-1.2, 8.06, 12.57], [-3.61, 3.56, 12.62], [-1.2, 5.18, 13.32], [-1.2, 1.61, 14.34], [-3.61, 7.39, 14.64], [-3.61, 3.82, 15.66], [-1.2, 5.44, 16.36], [1.2, 9.93, 16.41], [-1.2, 8.32, 17.11], [-1.2, 2.89, 18.14], [-3.61, 6.11, 18.43], [1.2, 9.67, 19.46], [-1.2, 8.06, 20.16], [-3.61, 3.56, 20.21], [-1.2, 5.18, 20.91], [-1.2, 1.61, 21.93], [-3.61, 7.39, 22.23], [-3.61, 3.82, 23.25], [-1.2, 5.44, 23.95], [1.19, 9.94, 23.86], [-1.19, 8.31, 24.63], [-1.17, 3.04, 25.77], [-3.57, 6.07, 26.11], [1.23, 9.59, 26.88], [-1.17, 8.06, 27.56], [-3.59, 3.47, 27.82], [-1.35, 5.54, 29.08], [-1.18, 1.85, 29.05], [-3.34, 5.36, 42.99], [-1.35, 2.37, 42.39], [-3.55, 3.54, 41.0], [-4.76, 6.11, 40.8], [-1.35, 4.28, 39.43], [-0.16, 13.29, 38.82], [-1.65, 2.58, 35.82], [-3.71, 5.55, 35.16], [-1.49, 4.36, 33.78], [-0.2, 1.94, 33.61], [-3.71, 3.62, 32.22], [-0.11, 3.62, 31.54], [-7.35, 11.36, 42.99], [-5.35, 8.37, 42.39], [-7.56, 9.54, 41.0], [0.85, 3.11, 40.8], [-5.36, 10.28, 39.43], [0.64, 1.29, 38.82], [-5.79, 8.58, 35.59], [-7.62, 11.57, 35.14], [-5.41, 10.47, 33.67], [-4.35, 7.73, 33.5], [-7.7, 9.63, 32.18], [-3.97, 9.57, 31.54], [-1.74, 8.36, 42.99], [0.26, 5.37, 42.39], [-1.95, 6.54, 41.0], [-3.15, 9.11, 40.8], [0.25, 7.28, 39.43], [-3.37, 7.29, 38.82], [-0.11, 5.56, 35.74], [-2.12, 8.53, 35.09], [0.05, 7.28, 33.7], [1.29, 4.81, 33.5], [-2.16, 6.57, 32.14], [1.44, 6.59, 31.45], [-5.74, 14.36, 42.99], [-3.75, 11.37, 42.39], [-5.95, 12.54, 41.0], [2.46, 6.11, 40.8], [-3.75, 13.28, 39.43], [2.25, 4.29, 38.82], [-4.08, 11.55, 35.72], [-6.1, 14.48, 35.14], [-3.89, 13.35, 33.71], [-2.63, 10.86, 33.55], [-6.12, 12.65, 32.11], [-2.43, 12.63, 31.52], [-0.13, 11.36, 42.99], [1.86, 8.37, 42.39], [-0.34, 9.54, 41.0], [-1.55, 12.11, 40.8], [1.86, 10.28, 39.43], [-1.76, 10.29, 38.82], [1.46, 8.52, 35.69], [-0.45, 11.57, 35.19], [1.79, 10.46, 33.83], [2.8, 7.58, 33.55], [-0.43, 9.63, 32.26], [3.17, 9.55, 31.76], [-4.14, 17.36, 42.99], [-2.15, 14.37, 42.39], [-4.35, 15.54, 41.0], [4.06, 9.11, 40.8], [-6.96, 7.28, 39.43], [3.85, 7.29, 38.82], [-2.56, 14.57, 35.73], [-4.57, 17.52, 35.05], [-7.2, 7.27, 33.67], [-1.1, 13.79, 33.57], [-4.59, 15.56, 32.1], [-5.71, 6.58, 31.53]], "largest_force_eV_per_A": 0.058}, "notes_on_the_results": {"warnings": ["The Fermi level has reached r²SCAN's own valence band, whose carriers hold it back, so the barriers are less sure. The edges are read just behind the relaxed atoms.", "A negative barrier's size isn't reliable, since the edges were corrected after the charge had settled, and the k-mesh misses the band's extremum. It means that there is little or no barrier, and that the other is about the gap.", "WTe₂ has few states at its Fermi level, which its faces, strain or doping can therefore move, and it's calculated without spin–orbit coupling."]}, "run_times": ["structure search with the learned potential PET-MAD and D3 (180 atoms): 182 s on 16 vCPUs (AMD EPYC).", "r²SCAN+rVV10 potentials and edges of a bulk crystal in our DFT code (12 atoms): 7 s on 16 vCPUs (AMD EPYC).", "HSE06 band edges of a bulk crystal in our DFT code (12 atoms): 19 s on 16 vCPUs (Intel Xeon).", "r²SCAN+rVV10 relaxation of a slab in our DFT code, 3 runs (72 to 180 atoms): 79 to 1,558 s each on 16 vCPUs (Intel Xeon).", "r²SCAN+rVV10 single point of a slab in our DFT code (180 atoms): 429 s on 60 vCPUs (AMD EPYC).", "r²SCAN+rVV10 single point of a slab in our DFT code, 2 runs (72 to 108 atoms): 134 to 228 s each on 16 vCPUs (AMD EPYC)."]}